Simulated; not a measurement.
{"material": "Pnma TiSi(001) on Cmcm BaZnOS(010)", "family": "metals on semiconductors and insulators", "design": {"substrate": "BaZnOS", "film": "TiSi", "fit": 1}, "method": "One abrupt interface between two stoichiometric slabs in vacuum, at 0 K, with the film strained to the substrate. Each crystal was relaxed beforehand in r²SCAN+rVV10 in VASP. The learned potential PET-MAD ranked its faces and endings, and with D3 chose the arrangement, and but for a ferromagnet set the film's thinning and inner displacements and each slab's far face, which DFT holds as they are. r²SCAN+rVV10 in our DFT code (PAW, 480 eV, dipole correction) relaxed up to 6 Å on each side of the interface, and the same atoms of each slab alone, for up to three pairs of endings. The values are those of the pair with the highest work of separation less what its two cuts cost in the potential. Band edges are those of the unstrained bulk crystals in HSE06, plus any spin–orbit shift from r²SCAN in VASP, lined up by the atoms' potentials in each slab's middle, and followed to the interface along any field there.", "check_against_measurements": {"summary": "The barriers were compared with published measurements on 249 pairs, whatever face was measured and with a pair's two barriers related by its measured gap, and were 0.45 eV off for electrons and 0.53 for holes (root mean square), with the largest misses on wide gaps. Their differences between two substrates under one metal beat predicting none, though for electrons only narrowly without the gaps of over 5 eV, but those between two metals on one substrate didn't: they were 0.44 eV off against 0.38, though 70% of those measured at 0.2 eV or more had the right sign. The works were compared with those of 62 pairs, mostly from liquid drops on ceramics or glass and then raised by 28% (the median by which the solid metals' calculated surface energies exceed their liquids' measured surface tensions), and were 0.76 J/m² too high on average, most of all on nitrides, SiC and diamond, and their differences were worse than predicting none (1.04 against 0.54 J/m²). The dipole is unchecked. Where two metals' barriers were calculated to differ by 0.65 eV or more, the measured difference was typically a third of that, so a ranking of metals is the calculation's, and may not hold in real contacts. The 25 electron barriers that were calculated at 0.6 eV or less, with 1.5 eV or more for holes, were 0.5 eV too low on average. About a fifth of the library was added after this comparison: most of its magnets, ordered alloys and semimetals, every crystal of over 24 atoms, and those with Pr, Nd or a noble gas. Eleven electron barriers with those metals, seven of them Cr's, were then 0.77 eV off, or 0.43 without Cr on BN, which was 2.2 eV too low. Three more were stopped unfinished.", "properties": {"electron barrier": {"bar": "missed, with an error in a change of substrate of 0.63 eV, against a bar of 0.40 and 1.31 for predicting no change", "least_change_taken_as_resolved": "0.65 eV"}, "hole barrier": {"bar": "missed, with an error in a change of substrate of 0.80 eV, against a bar of 0.40 and 1.71 for predicting no change", "least_change_taken_as_resolved": "0.8 eV"}}, "failed": {"a barrier's change between two metals on one substrate": "an error of 0.44 eV, against a bar of 0.40 and 0.38 for predicting no change", "work of separation": "an error in a change of 1.04 J/m², against a bar of 0.45 and 0.54 for predicting no change"}}, "known_limit": "Against measurements of liquid metals on crystals with a gap, this method's works of separation did worse than predicting no change. They are those of ideal, clean faces, and can be many times the measured ones, above all on diamond, SiC and nitrides. Our DFT code often warns that a k-mesh, which is shifted off Γ, lacks the crystal's symmetry. For 107 bulk crystals with that warning, the HSE06 gaps were within 0.1 eV of VASP's. Its effect on the slabs is untested.", "warnings": ["Nothing tests whether the two crystals would react, or whether this interface could be grown. Other faces, endings or oxygen contents can give very different values."], "substrate": {"formula": "BaZnOS", "space_group": "Cmcm", "lattice_lengths_A": [3.932, 12.838, 6.094], "face": "(010)", "cells_in_the_ending": 1, "outer_planes_before_relaxing": "S, BaZn at 1.2 Å, O₂ at 2.5 Å", "hse06_gap_eV": 3.38, "spin_orbit_coupling_included": true, "bare_ionisation_energy_eV": 6.26, "bare_electron_affinity_eV": 2.89}, "film": {"formula": "TiSi", "space_group": "Pnma", "lattice_lengths_A": [6.5, 3.627, 4.988], "face": "(001)", "cells_in_the_ending": 1, "outer_planes_before_relaxing": "TiSi, TiSi at 1.2 Å, TiSi at 2.5 Å", "bare_work_function_eV": 3.97}, "fit": "5 cells of TiSi(001) on 5 of BaZnOS(010), with [120] along [201], in 119.8 Å² and 220 atoms; the film is strained by +3.3% and −1.6% in the plane and −0.3% along its normal", "values": {"electron_barrier_eV": 0.67, "hole_barrier_eV": 2.7, "work_of_separation_J_per_m2": 0.68, "shortest_distance_across_A": 2.4, "interface_dipole_eV": 0.41}, "standard_errors": {}, "definitions": {"electron_barrier_eV": "The substrate's conduction edge less the Fermi level.", "hole_barrier_eV": "The Fermi level less the substrate's valence edge.", "work_of_separation_J_per_m2": "The energy to part the interface into two relaxed slabs, with the film still strained.", "shortest_distance_across_A": "The shortest distance between an atom of the substrate and one of the film.", "interface_dipole_eV": "How far joining raises the film's levels against the substrate's, from where a common vacuum level puts them."}, "search": ["the learned potential PET-MAD, with D3's dispersion, relaxed 32 placings, and has a work of separation of 0.82 J/m² for this one", "BaZnOS ends, before relaxing and in one cell of its face, in S, BaZn at 1.2 Å, O₂ at 2.5 Å", "TiSi ends, before relaxing and in one cell of its face, in TiSi, TiSi at 1.2 Å, TiSi at 2.5 Å"], "other_endings": [], "bonding": "shortest distance across 2.40 Å (Ti–S, the film's atom first); contacts within 1.17 times their covalent radii and 0.7 Å of both atoms' shortest: Ti–S 4.2 per nm² at 2.40–2.98 Å, Si–Ba 2.5 per nm² at 3.30–3.79 Å, Ti–Ba 1.7 per nm² at 3.57–4.11 Å", "structure": {"cell_A": [[-7.864, 6.094, 0.0], [-3.932, -12.189, 0.0], [0.0, 0.0, 44.8]], "symbols": "S Ba Zn O O Zn Ba S S Ba Zn O O Zn Ba S S Ba Zn O O Zn Ba S S Ba Zn O O Zn Ba S S Ba Zn O O Zn Ba S S Ba Zn O O Zn Ba S S Ba Zn O O Zn Ba S S Ba Zn O O Zn Ba S S Ba Zn O O Zn Ba S S Ba Zn O O Zn Ba S S Ba Zn O O Zn Ba S S Ba Zn O O Zn Ba S S Ba Zn O O Zn Ba S S Ba Zn O O Zn Ba S S Ba Zn O O Zn Ba S Ti Si Si Ti Ti Si Si Ti Ti Si Si Ti Ti Si Si Ti Ti Si Si Ti Ti Si Si Ti Ti Si Si Ti Ti Si Si Ti Ti Si Si Ti Ti Si Si Ti Ti Si Si Ti Ti Si Si Ti Ti Si Si Ti Ti Si Si Ti Ti Si Si Ti Ti Si Si Ti Ti Si Si Ti Ti Si Si Ti Ti Si Si Ti Ti Si Si Ti Ti Si Si Ti Ti Si Si Ti Ti Si Si Ti Ti Si Si Ti Ti Si Si Ti", "substrate_atoms": 120, "positions_from_the_learned_potential_A": [[-5.9, -4.57, 7.06], [-5.9, -1.53, 8.23], [-7.87, -4.57, 8.23], [-7.87, -3.02, 9.52], [-7.87, -6.13, 9.51], [-3.93, -1.52, 10.81], [-5.89, -4.57, 10.87], [-5.9, -1.52, 12.0], [-7.86, -4.57, 13.46], [-7.86, -1.52, 14.57], [-5.9, -4.57, 14.68], [-5.9, -3.05, 15.94], [-5.9, -6.09, 15.94], [-5.9, -1.52, 17.2], [-3.93, -4.57, 17.31], [-7.86, -1.52, 18.42], [-5.86, -4.61, 19.98], [-5.89, -1.53, 20.93], [-7.9, -4.64, 21.07], [-7.9, -3.1, 22.27], [-7.94, -6.14, 22.46], [-3.77, -1.49, 23.62], [-5.87, -4.47, 23.57], [-5.94, -1.53, 24.41], [-5.9, 1.52, 7.06], [-5.9, 4.57, 8.23], [-7.87, 1.52, 8.23], [-7.87, 3.07, 9.52], [-7.87, -0.04, 9.51], [-7.86, -7.62, 10.81], [-5.89, 1.53, 10.87], [-9.83, -7.62, 12.0], [-7.86, 1.52, 13.46], [-7.86, 4.57, 14.57], [-5.9, 1.52, 14.68], [-5.9, 3.05, 15.94], [-5.9, 0.0, 15.94], [-5.9, 4.57, 17.2], [-3.93, 1.52, 17.31], [-7.86, 4.57, 18.42], [-5.88, 1.54, 19.97], [-5.92, 4.57, 20.96], [-7.96, 1.55, 21.06], [-7.98, 3.02, 22.39], [-7.96, -0.0, 22.25], [-7.89, -7.64, 23.73], [-5.92, 1.41, 23.51], [-6.13, 4.2, 24.97], [-1.97, -4.57, 7.06], [-1.96, -1.53, 8.23], [-3.93, -4.57, 8.23], [-3.94, -3.02, 9.52], [-3.93, -6.13, 9.51], [-7.86, 4.57, 10.81], [-1.96, -4.57, 10.87], [-1.97, -1.52, 12.0], [-3.93, -4.57, 13.46], [-3.93, -1.52, 14.57], [-1.97, -4.57, 14.68], [-1.97, -3.05, 15.94], [-9.83, 0.0, 15.94], [-1.97, -1.52, 17.2], [-7.86, 1.52, 17.31], [-3.93, -1.52, 18.42], [-1.98, -4.55, 19.78], [-1.97, -1.51, 20.92], [-3.82, -4.58, 21.13], [-3.77, -3.07, 22.43], [-3.82, -6.07, 22.43], [-8.01, 4.56, 23.59], [-2.01, -4.58, 23.98], [-1.93, -1.34, 25.0], [-5.9, -10.66, 7.06], [-5.9, -7.62, 8.23], [-3.93, 1.52, 8.23], [-7.87, -9.12, 9.52], [-3.93, -0.04, 9.51], [-3.93, -7.62, 10.81], [-5.89, -10.66, 10.87], [-5.9, -7.62, 12.0], [-3.93, 1.52, 13.46], [-7.86, -7.62, 14.57], [-5.9, -10.67, 14.68], [-5.9, -9.14, 15.94], [-1.97, -0.0, 15.94], [-5.9, -7.62, 17.2], [-3.93, -10.67, 17.31], [-7.86, -7.62, 18.42], [-5.88, -10.62, 19.87], [-5.88, -7.64, 21.03], [-3.85, 1.55, 21.13], [-7.83, -9.17, 22.51], [-3.82, 0.01, 22.35], [-3.84, -7.6, 23.67], [-5.94, -10.6, 23.98], [-5.83, -7.37, 24.9], [-9.83, -4.57, 7.06], [-9.83, -1.53, 8.23], [-3.93, -10.67, 8.23], [-3.94, -9.12, 9.52], [-7.87, 6.06, 9.51], [-7.86, -1.52, 10.81], [-9.83, -4.57, 10.87], [-9.83, -1.52, 12.0], [-3.93, -10.67, 13.46], [-3.93, -7.62, 14.57], [-9.83, -4.57, 14.68], [-9.83, -3.05, 15.94], [-9.83, -6.09, 15.94], [-9.83, -1.52, 17.2], [-7.86, -4.57, 17.31], [-3.93, -7.62, 18.42], [-9.87, -4.6, 19.9], [-9.85, -1.51, 20.9], [-3.98, -10.66, 21.16], [-3.99, -9.17, 22.46], [-11.75, -6.1, 22.4], [-7.97, -1.54, 23.44], [-9.84, -4.6, 23.69], [-9.7, -1.66, 24.83], [-8.27, -5.73, 37.65], [-6.25, -7.24, 37.74], [-9.47, -7.87, 36.82], [-7.7, 5.81, 36.61], [-7.15, -7.42, 35.3], [-9.31, -5.93, 35.28], [-0.64, -0.44, 34.2], [-6.36, 4.16, 34.17], [-8.45, -5.77, 32.86], [-6.3, -7.26, 32.8], [-9.44, -7.87, 31.74], [-7.67, 5.8, 31.67], [-7.18, -7.42, 30.41], [-9.3, -5.91, 30.35], [-0.64, -0.48, 29.22], [-6.36, 4.14, 29.25], [-8.6, -5.45, 27.96], [-6.59, -7.26, 27.88], [-8.92, -7.72, 27.11], [-7.44, 5.58, 26.8], [-9.05, -2.08, 37.65], [-7.03, -3.58, 37.74], [-10.25, -4.21, 36.82], [-4.55, -8.82, 36.61], [-7.94, -3.77, 35.3], [-10.09, -2.28, 35.28], [-5.36, -8.98, 34.2], [-11.07, -4.37, 34.17], [-9.24, -2.11, 32.86], [-7.09, -3.6, 32.8], [-10.23, -4.21, 31.74], [-4.52, -8.82, 31.68], [-7.95, -3.71, 30.36], [-10.09, -2.25, 30.28], [-5.4, -8.98, 29.29], [-11.11, -4.37, 29.3], [-9.31, -2.11, 27.75], [-7.06, -3.53, 27.65], [-10.58, -4.21, 26.82], [-4.64, -8.52, 26.85], [-7.48, -9.39, 37.65], [-5.46, -10.89, 37.74], [-4.75, 0.67, 36.82], [-6.91, 2.15, 36.61], [-2.44, 1.11, 35.3], [-4.59, 2.6, 35.28], [-7.72, 1.99, 34.2], [-5.57, 0.5, 34.17], [-3.74, 2.76, 32.86], [-5.51, -10.92, 32.8], [-4.73, 0.66, 31.74], [-6.87, 2.14, 31.69], [-2.39, 1.08, 30.35], [-4.56, 2.58, 30.36], [-7.67, 1.95, 29.28], [-5.53, 0.48, 29.2], [-3.63, 2.55, 28.01], [-5.37, -10.93, 27.7], [-4.61, 0.69, 26.72], [-6.51, 2.37, 26.94], [-2.76, -0.86, 37.65], [-8.61, 3.73, 37.74], [-3.96, -2.99, 36.82], [-6.13, -1.5, 36.61], [-1.65, -2.55, 35.3], [-3.8, -1.06, 35.28], [-6.93, -1.66, 34.2], [-4.78, -3.15, 34.17], [-2.95, -0.89, 32.86], [-0.8, -2.38, 32.8], [-3.94, -2.99, 31.74], [-6.09, -1.5, 31.65], [-1.61, -2.57, 30.38], [-3.75, -1.07, 30.27], [-6.96, -1.64, 29.2], [-4.81, -3.16, 29.24], [-2.9, -0.98, 27.72], [-8.62, 3.62, 27.83], [-3.98, -3.18, 26.79], [-5.89, -1.44, 26.78], [-1.98, -4.51, 37.65], [-7.82, 0.08, 37.74], [-3.18, -6.65, 36.82], [-5.34, -5.16, 36.61], [-8.73, -0.11, 35.3], [-3.02, -4.71, 35.28], [-6.14, -5.32, 34.2], [-4.0, -6.81, 34.17], [-2.16, -4.55, 32.86], [-7.87, 0.05, 32.8], [-3.15, -6.65, 31.74], [-5.31, -5.16, 31.68], [-8.71, -0.1, 30.35], [-3.01, -4.71, 30.35], [-6.23, -5.3, 29.28], [-4.1, -6.8, 29.3], [-2.19, -4.56, 27.99], [-7.85, 0.12, 27.65], [-3.15, -6.53, 26.94], [-5.27, -5.35, 26.87]], "relaxed_positions_A": [[-5.9, -4.57, 7.06], [-5.9, -1.53, 8.23], [-7.87, -4.57, 8.23], [-7.87, -3.02, 9.52], [-7.87, -6.13, 9.51], [-3.93, -1.52, 10.81], [-5.89, -4.57, 10.87], [-5.9, -1.52, 12.0], [-7.86, -4.57, 13.46], [-7.86, -1.52, 14.57], [-5.9, -4.57, 14.68], [-5.9, -3.05, 15.94], [-5.9, -6.09, 15.94], [-5.9, -1.52, 17.2], [-3.93, -4.57, 17.31], [-7.86, -1.52, 18.42], [-5.87, -4.61, 19.93], [-5.88, -1.52, 20.96], [-7.9, -4.63, 21.05], [-7.89, -3.09, 22.23], [-7.93, -6.12, 22.43], [-3.79, -1.5, 23.6], [-5.88, -4.49, 23.57], [-5.95, -1.55, 24.41], [-5.9, 1.52, 7.06], [-5.9, 4.57, 8.23], [-7.87, 1.52, 8.23], [-7.87, 3.07, 9.52], [-7.87, -0.04, 9.51], [-7.86, -7.62, 10.81], [-5.89, 1.53, 10.87], [-9.83, -7.62, 12.0], [-7.86, 1.52, 13.46], [-7.86, 4.57, 14.57], [-5.9, 1.52, 14.68], [-5.9, 3.05, 15.94], [-5.9, 0.0, 15.94], [-5.9, 4.57, 17.2], [-3.93, 1.52, 17.31], [-7.86, 4.57, 18.42], [-5.88, 1.55, 19.92], [-5.92, 4.57, 21.01], [-7.95, 1.55, 21.04], [-7.97, 3.04, 22.33], [-7.93, 0.0, 22.22], [-7.89, -7.64, 23.73], [-5.92, 1.41, 23.54], [-6.09, 4.26, 24.89], [-1.97, -4.57, 7.06], [-1.96, -1.53, 8.23], [-3.93, -4.57, 8.23], [-3.94, -3.02, 9.52], [-3.93, -6.13, 9.51], [-7.86, 4.57, 10.81], [-1.96, -4.57, 10.87], [-1.97, -1.52, 12.0], [-3.93, -4.57, 13.46], [-3.93, -1.52, 14.57], [-1.97, -4.57, 14.68], [-1.97, -3.05, 15.94], [-9.83, 0.0, 15.94], [-1.97, -1.52, 17.2], [-7.86, 1.52, 17.31], [-3.93, -1.52, 18.42], [-1.98, -4.55, 19.76], [-1.96, -1.51, 20.95], [-3.83, -4.57, 21.1], [-3.8, -3.07, 22.38], [-3.86, -6.07, 22.37], [-7.97, 4.57, 23.58], [-1.98, -4.55, 23.95], [-1.94, -1.38, 24.92], [-5.9, -10.66, 7.06], [-5.9, -7.62, 8.23], [-3.93, 1.52, 8.23], [-7.87, -9.12, 9.52], [-3.93, -0.04, 9.51], [-3.93, -7.62, 10.81], [-5.89, -10.66, 10.87], [-5.9, -7.62, 12.0], [-3.93, 1.52, 13.46], [-7.86, -7.62, 14.57], [-5.9, -10.67, 14.68], [-5.9, -9.14, 15.94], [-1.97, 0.0, 15.94], [-5.9, -7.62, 17.2], [-3.93, -10.67, 17.31], [-7.86, -7.62, 18.42], [-5.88, -10.63, 19.85], [-5.89, -7.64, 21.05], [-3.86, 1.55, 21.11], [-7.83, -9.16, 22.46], [-3.85, 0.01, 22.32], [-3.87, -7.6, 23.63], [-5.94, -10.62, 23.94], [-5.82, -7.4, 24.87], [-9.83, -4.57, 7.06], [-9.83, -1.53, 8.23], [-3.93, -10.67, 8.23], [-3.94, -9.12, 9.52], [-7.87, 6.06, 9.51], [-7.86, -1.52, 10.81], [-9.83, -4.57, 10.87], [-9.83, -1.52, 12.0], [-3.93, -10.67, 13.46], [-3.93, -7.62, 14.57], [-9.83, -4.57, 14.68], [-9.83, -3.05, 15.94], [-9.83, -6.09, 15.94], [-9.83, -1.52, 17.2], [-7.86, -4.57, 17.31], [-3.93, -7.62, 18.42], [-9.87, -4.6, 19.86], [-9.86, -1.51, 20.93], [-3.97, -10.66, 21.13], [-3.99, -9.16, 22.4], [-11.75, -6.09, 22.37], [-7.97, -1.53, 23.44], [-9.82, -4.59, 23.7], [-9.74, -1.59, 24.77], [-8.27, -5.74, 37.75], [-6.25, -7.24, 37.84], [-9.47, -7.87, 36.92], [-7.7, 5.8, 36.71], [-7.16, -7.43, 35.4], [-9.31, -5.94, 35.38], [-0.64, -0.45, 34.3], [-6.36, 4.15, 34.26], [-8.46, -5.78, 32.96], [-6.3, -7.27, 32.9], [-9.45, -7.88, 31.84], [-7.68, 5.79, 31.75], [-7.19, -7.41, 30.48], [-9.3, -5.93, 30.43], [-0.64, -0.49, 29.29], [-6.39, 4.13, 29.36], [-8.65, -5.4, 28.03], [-6.6, -7.25, 27.9], [-8.89, -7.74, 27.26], [-7.33, 5.53, 26.88], [-9.06, -2.08, 37.75], [-7.03, -3.59, 37.84], [-10.26, -4.22, 36.92], [-4.56, -8.82, 36.71], [-7.94, -3.78, 35.4], [-10.09, -2.29, 35.38], [-5.36, -8.98, 34.3], [-11.08, -4.38, 34.26], [-9.24, -2.12, 32.96], [-7.09, -3.61, 32.9], [-10.23, -4.22, 31.84], [-4.53, -8.84, 31.76], [-7.93, -3.72, 30.44], [-10.1, -2.27, 30.38], [-5.39, -8.98, 29.35], [-11.09, -4.39, 29.38], [-9.3, -2.18, 27.91], [-7.0, -3.55, 27.75], [-10.62, -4.18, 26.87], [-4.66, -8.52, 26.89], [-7.48, -9.4, 37.75], [-5.46, -10.9, 37.84], [-4.75, 0.66, 36.92], [-6.91, 2.15, 36.71], [-2.44, 1.1, 35.4], [-4.59, 2.59, 35.38], [-7.72, 1.98, 34.3], [-5.57, 0.5, 34.26], [-3.74, 2.76, 32.96], [-5.52, -10.92, 32.9], [-4.73, 0.65, 31.84], [-6.88, 2.13, 31.77], [-2.38, 1.09, 30.42], [-4.56, 2.58, 30.42], [-7.7, 1.94, 29.34], [-5.53, 0.48, 29.25], [-3.59, 2.5, 28.06], [-5.27, -10.95, 27.7], [-4.61, 0.67, 26.76], [-6.49, 2.39, 27.02], [-2.76, -0.86, 37.75], [-8.61, 3.73, 37.84], [-3.96, -3.0, 36.92], [-6.13, -1.51, 36.71], [-1.65, -2.56, 35.4], [-3.8, -1.07, 35.38], [-6.93, -1.67, 34.3], [-4.79, -3.16, 34.26], [-2.95, -0.9, 32.96], [-0.8, -2.39, 32.9], [-3.94, -3.0, 31.84], [-6.1, -1.52, 31.74], [-1.62, -2.57, 30.46], [-3.76, -1.07, 30.36], [-6.95, -1.64, 29.28], [-4.8, -3.17, 29.33], [-2.92, -0.96, 27.85], [-8.62, 3.62, 27.85], [-3.97, -3.14, 26.86], [-5.91, -1.45, 26.81], [-1.98, -4.52, 37.75], [-7.82, 0.07, 37.84], [-3.18, -6.66, 36.92], [-5.34, -5.17, 36.71], [-8.73, -0.12, 35.4], [-3.02, -4.72, 35.38], [-6.15, -5.33, 34.3], [-4.0, -6.82, 34.26], [-2.16, -4.56, 32.96], [-7.87, 0.05, 32.9], [-3.15, -6.66, 31.84], [-5.33, -5.17, 31.76], [-8.71, -0.12, 30.43], [-3.02, -4.72, 30.43], [-6.24, -5.31, 29.35], [-4.09, -6.79, 29.36], [-2.21, -4.57, 28.06], [-7.82, 0.12, 27.69], [-3.09, -6.6, 27.0], [-5.19, -5.36, 26.95]], "largest_force_eV_per_A": 0.073}, "run_times": ["structure search with the learned potential PET-MAD and D3 (220 atoms): 360 s on 16 vCPUs (AMD EPYC).", "r²SCAN+rVV10 potentials and edges of a bulk crystal in our DFT code (8 atoms): 7 s on 16 vCPUs (Intel Xeon).", "HSE06 band edges of a bulk crystal in our DFT code (8 atoms): 10 s on 16 vCPUs (AMD EPYC).", "r²SCAN+rVV10 relaxation of a slab in our DFT code, 3 runs (100 to 220 atoms): 240 to 824 s each on 16 vCPUs (Intel Xeon).", "r²SCAN+rVV10 single point of a slab in our DFT code (220 atoms): 478 s on 60 vCPUs (AMD EPYC).", "r²SCAN+rVV10 single point of a slab in our DFT code, 2 runs (100 to 120 atoms): 90 to 456 s each on 16 vCPUs (AMD EPYC, Intel Xeon)."]}